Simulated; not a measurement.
{"property": "segregation of a dopant, solute or vacancy to a planar fault", "host": "AlN", "host_structure": "wurtzite", "fault": "I2 stacking fault on (0 0 0 1)", "guest": "Sb on a site of Al, neutral", "series": ["Guests on sites of Al at the I2 stacking fault on (0 0 0 1) in wurtzite AlN"], "definition": "A segregation energy is that of the cell with the guest at a site, less that with it at the reference, 12.2 Å from the fault's middle. A negative one means that the fault binds the guest. The record is for this charge alone, which needn't be the stable one.", "method": "r²SCAN, with plane waves and PAW, in a fixed periodic cell of 240 sites, in which the faults lie 25 Å apart and the guest 10.8 Å from its images. The learned potential PET-MAD, which knows no charge, relaxed 24 starts, with the guest or its neighbours pushed off each site. r²SCAN relaxed every atom, from each ideal site, and from six pushes of the guest or a neighbour, shaken and without symmetry. The plane waves faded out smoothly about a cutoff of 510 eV, with Gaussian smearing of 0.01 eV, and energies are taken to zero width. The k-mesh was 2×2×1, shifted off Γ. The DFT code's search for lower electronic states ran on each final structure, and included magnetic ones. HSE06 and PBEsol repeated the main sites as single points on r²SCAN's structures, at 480 and 480 eV. The structures were scaled by 1.002 for PBEsol, which brings the pure host to that functional's own volume. There is no spin–orbit coupling, and no vibration or temperature. Neighbours are listed out to 2.30 Å, or to 1.22 times the nearest one's distance if that is more.", "known_errors": "No segregation energy has been checked against a measurement. Wider or longer cells moved ten guests' energies by 0.003 eV (3%) on average, and at most by 0.019. A search with about three times the starts, and harder shakes, changed one of 32 cases drawn at random by over 0.01 eV: an interstitial H, by 0.08. None of those guests had a lone pair.", "doubts": ["Some of these results are doubtful; see the notes after them."], "segregation_energy_on_the_site_nearest_the_fault's_middle_eV": {"r2SCAN": -0.449, "HSE06": -0.477, "PBEsol": -0.403}, "change_in_the_fault's_energy_for_each_percent_of_those_sites_mJ_per_m2": {"about": "It's an estimate for dilute guests spread at random, with no segregation. One part sums the energies on the 4 atomic planes of Al nearest the fault, and is uncertain by about 0.4, from the reference alone. The other is from the fault's own stress, as each per cent changes the lattice by +0.199%, taken as alike along all axes.", "r2SCAN": -4.7, "its_parts": {"from_the_lattice": 5.8}}, "relaxation_volume_at_the_reference_from_the_cell's_pressure_r2SCAN_ang3": 12.5, "clean_fault_r2SCAN": {"energy_mJ_per_m2": 210, "expansion_along_the_normal_ang": 0.069, "volume_for_each_site_ang3": 10.44}, "perfect_crystal_r2SCAN": {"space_group": "P6_3mc (186)", "unstrained_cell_to_which_the_indices_refer": {"a_ang": 3.107, "b_ang": 3.107, "c_ang": 4.979, "alpha": 90.0, "beta": 90.0, "gamma": 120.0}, "bulk_modulus_at_fixed_shape_and_sites_GPa": 211, "unstrained_gap_eV": 4.91}, "structures_r2SCAN": {"about": "The atoms are those nearest the guest, in Å from it, with z along the fault's normal.", "cell_ang": [[9.321, -5.382, 0.0], [0.0, 10.763, 0.0], [-1.554, -0.897, 24.964]], "at_a_height_of_0.3_ang": ["Sb 0.000 0.000 0.000", "N -1.664 -0.961 -0.819", "N 0.000 1.921 -0.819", "N 1.664 -0.961 -0.818", "N 0.001 0.000 2.669", "Al -3.147 0.005 -0.076", "Al -1.578 2.723 -0.076", "Al 1.579 2.723 -0.076", "Al 3.148 0.005 -0.076", "Al -1.569 -2.729 -0.076", "Al 1.569 -2.729 -0.076", "Al 0.000 -1.835 2.586", "Al -1.588 0.917 2.586", "Al 1.589 0.917 2.586", "Al -1.578 -0.911 -2.707", "Al 0.000 1.822 -2.707", "Al 1.578 -0.911 -2.707"], "at_the_reference": ["Sb 0.000 0.000 0.000", "N -1.672 -0.965 -0.819", "N 1.672 -0.965 -0.819", "N 0.000 1.930 -0.819", "N 0.000 0.000 2.614", "Al -1.577 -2.721 -0.087", "Al 1.577 -2.721 -0.087", "Al 1.568 2.727 -0.087", "Al 3.145 -0.005 -0.087", "Al -3.145 -0.005 -0.087", "Al -1.568 2.727 -0.087", "Al -1.592 -0.919 2.569", "Al 1.592 -0.919 2.569", "Al 0.000 1.839 2.570", "N 0.000 0.000 -3.206", "Al -1.579 -0.912 -2.690", "Al 1.579 -0.911 -2.690", "Al 0.000 1.824 -2.690"]}, "notes_on_the_results": {"doubts": ["The lowest form found isn't the same at every site, so a lower one may have been missed at some.", "The guest or a neighbour lies off its site at the reference, and some sites have another form or direction, which feels its images differently. In five such cases, the DFT code's r²SCAN energies in a cell with twice the sites differed by 0.01 to 0.04 eV (2 to 28%) at the main site, and by up to 0.09 eV at others."]}, "run_times": ["r²SCAN relaxation of the perfect crystal, in the DFT code (4 atoms): 10 s on 8 vCPUs (AMD EPYC).", "r²SCAN relaxation of a fault, with single points of it and of the perfect crystal, in the DFT code (20 atoms): 39 s on 16 vCPUs (AMD EPYC).", "a search of a guest's sites and forms on the learned potential PET-MAD (240 atoms): 206 s on 16 vCPUs (AMD EPYC).", "r²SCAN runs of the wide cell without a guest, in the DFT code, 2 runs (240 atoms): 15 to 79 s each on 16 vCPUs (AMD EPYC, Intel Xeon).", "r²SCAN relaxation and single point of a guest at one site, in the DFT code, 42 runs (240 atoms): 164 to 720 s each on 16 vCPUs (AMD EPYC, Intel Xeon).", "HSE06 single points on r²SCAN's structures, in the DFT code (240 atoms): 1,580 s on 32 vCPUs (AMD EPYC 9755).", "PBEsol search for the perfect crystal's volume, in the DFT code (4 atoms): 4 s on 8 vCPUs (AMD EPYC).", "PBEsol single points on r²SCAN's structures, in the DFT code, 3 runs (240 atoms): 100 to 145 s each on 16 vCPUs (Intel Xeon)."]}